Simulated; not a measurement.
{"title": "Diffusion of Cl through Nb, as an interstitial", "series": ["Cl in elemental metals, between the sites", "Light impurities in Nb, between the sites"], "method": "Plane-wave PAW DFT in VASP 6.6.1, in a neutral periodic cell of the ideal crystal, of fixed size, with no spin–orbit coupling. The supercells have no spin, though PBEsol tested the guest's main structures for a moment. The learned potentials PET-OMat-S 1.0 and PET-MAD-S 1.6 proposed structures and shaped the optimiser's steps, and give none of the values. r²SCAN relaxed them with quicker settings: a coarse 2×2×2 k-mesh, a smearing of 0.2 eV, a cutoff of 400 eV, and softer PAW datasets, some with fewer semicore shells. Those also gave the guest's force constants, by central differences with the host held still. Its final energies are single points at 500 eV, with the recommended or harder datasets, on a 4×4×4 mesh in the coarse mesh's density (Harris's energy), extrapolated from a smearing of 0.1 eV to none. For those each structure was given any symmetry that it had within 0.1 Å, and stretched to those datasets' lattice, which was relaxed at 800 eV. r²SCAN+rVV10, PBEsol and RPBE gave single points at those structures on the coarse mesh, stretched to each one's own lattice (for r²SCAN+rVV10 only to first order, by the pressure), and take r²SCAN's correction for the mesh and its force constants. Each relaxed its own gases and elements.", "search": "Between them the potentials found 2 forms and tried 29 paths. r²SCAN's runs on those that could matter numbered 2 for single points, 1 for relaxations and 1 for searches for saddles. Each new saddle that converged was followed down to its ends. Twenty random cases were searched again, harder and from another seed but with the same potentials. They gave no path that was over 0.02 eV (1%) lower. The guest may push out a host atom that stays near, but the crystal has no other defect. In a real film, grain boundaries are often much faster than the lattice.", "definitions": "A migration barrier is the highest saddle of the lowest path found on which the guest can travel without end in those directions, over its lowest form. Directions are on the conventional cell's three axes. The diffusivity is a lone interstitial's, from harmonic transition-state theory for each hop found, summed over the crystal's network of them. It counts only the guest's own vibrations, and leaves out the host's, tunnelling, recrossing, expansion, melting and changes of phase. The theory fails where a barrier is under a few kT, and an error of 0.1 eV is 0.75 decades at 400 °C. The activation energy and D₀ are those of the tangent to ln D against 1/kT. The permeability is the interstitials' steady flux times a film's thickness, with 1 bar of each named gas on one side and no guest on the other. It assumes a dilute solution, surfaces in equilibrium with the gases, and that no compound of the guest forms, so under a reactive gas it's only a coefficient, to be scaled down to the guest's real activity. A relaxation volume is the defect's swelling of the crystal at a fixed shape: the rise in the cell's pressure times its volume, over the bulk modulus for an even scaling of the perfect crystal. A free crystal's can differ much where the crystal is anisotropic or its atoms shift under pressure, and a small one even in sign. The strain energy is roughly what the even swelling would release, and hasn't been taken off.", "known_errors": "We found no sound measurement for this sort of guest and host, so these values are unchecked. In tests, a still finer mesh moved barriers by up to 0.04 eV (3%) in eight cases, harder datasets at 600 eV by up to 0.01 eV (1%) in six, and a self-consistent density by as much in five. The fine mesh's own correction can be 0.2 eV (about 10%), so the path that the coarse one chose may not be quite the lowest. The cell's size wasn't tested. Relaxation volumes come from the coarse mesh, and were up to 12% off for five interstitials, and probably about 20% for copper's vacancy, though one doubtful test gave 50%. A hop that seemed to lie well under the highest had only one single point, which can miss its top.", "host": {"name": "Nb", "structure": "body-centred cubic", "space_group": "Im-3m (229)", "r²SCAN lattice constants, Å": [3.302, 3.302, 3.302], "r²SCAN bulk modulus, under a uniform stretch with no relaxation, GPa": 174, "supercell": "108 sites, about 14 Å or more from their images"}, "traps": "In r²SCAN, a vacancy binds this guest by 2.59 eV. Such traps lower the effective diffusivity, but not the steady permeation by interstitials.", "values": {"migration barrier in all three dimensions, eV": {"static": {"r²SCAN": 1.05, "r²SCAN+rVV10": 1.08, "PBEsol": 1.09, "RPBE": 0.96}, "with zero-point energies": {"r²SCAN": 1.03, "r²SCAN+rVV10": 1.06, "PBEsol": 1.07, "RPBE": 0.94}}, "agreement": "r²SCAN, r²SCAN+rVV10, PBEsol and RPBE put the lowest static barrier from 0.96 to 1.09 eV, a spread of 12% of r²SCAN's value.", "diffusivity": {"log₁₀ D, with D in m²/s": {"100 °C": {"r²SCAN": -21.0, "r²SCAN+rVV10": -21.3, "PBEsol": -21.5, "RPBE": -19.8}, "400 °C": {"r²SCAN": -14.7, "r²SCAN+rVV10": -14.9, "PBEsol": -15.0, "RPBE": -14.0}, "800 °C": {"r²SCAN": -11.7, "r²SCAN+rVV10": -11.9, "PBEsol": -11.9, "RPBE": -11.3}}, "activation energy at 400 °C, eV": {"r²SCAN": 1.05, "r²SCAN+rVV10": 1.08, "PBEsol": 1.09, "RPBE": 0.96}, "log₁₀ D₀ at 400 °C, with D₀ in m²/s": {"r²SCAN": -6.8, "r²SCAN+rVV10": -6.8, "PBEsol": -6.8, "RPBE": -6.8}}, "log₁₀ of the permeability, in atoms m⁻¹ s⁻¹": {"under Cl₂": {"100 °C": {"r²SCAN": -6.0, "r²SCAN+rVV10": -4.6, "PBEsol": -9.0, "RPBE": -15.1}, "400 °C": {"r²SCAN": 4.5, "r²SCAN+rVV10": 5.2, "PBEsol": 2.8, "RPBE": -0.6}, "800 °C": {"r²SCAN": 9.4, "r²SCAN+rVV10": 9.9, "PBEsol": 8.3, "RPBE": 6.2}}, "under HCl and H₂": {"100 °C": {"r²SCAN": -19.3, "r²SCAN+rVV10": -17.8, "PBEsol": -21.8, "RPBE": -27.6}, "400 °C": {"r²SCAN": -3.1, "r²SCAN+rVV10": -2.3, "PBEsol": -4.5, "RPBE": -7.7}, "800 °C": {"r²SCAN": 4.5, "r²SCAN+rVV10": 5.0, "PBEsol": 3.6, "RPBE": 1.6}}}}, "the lowest form, in r²SCAN": {"form": "The guest lies 1.66 Å from the nearest site, which is one of Nb.", "guest's nearest atoms' distances, Å": {"Nb": [2.28, 2.28, 2.43, 2.43, 2.43, 2.43]}, "guest's Bader charge, e": -1.22, "guest's Bader volume, Å³": 14.8, "quanta of the guest's vibrations, meV": [38, 38, 58], "relaxation volume, Å³": 20.5, "strain energy of the fixed cell, eV": 0.12, "atoms around the guest (x y z from it, Å)": "Nb -2.28 0.00 0.00; Nb 2.28 0.00 0.00; Nb 0.00 -1.72 -1.72; Nb 0.00 1.72 -1.72; Nb 0.00 -1.72 1.72; Nb 0.00 1.72 1.72; Nb 1.69 0.00 -3.33; Nb 1.69 -3.33 0.00"}, "the highest saddle for travel in all three dimensions, in r²SCAN": {"on a hop in which": "the guest moves 1.66 Å", "form": "The guest lies 1.86 Å from the nearest site, which is one of Nb.", "guest's nearest atoms' distances, Å": {"Nb": [2.33, 2.33, 2.33, 2.33, 2.96, 2.96, 2.96, 2.96]}, "guest's Bader charge, e": -1.1, "guest's Bader volume, Å³": 15.4, "quanta of the guest's vibrations across the path, meV": [48, 48], "relaxation volume, Å³": 22.6, "strain energy of the fixed cell, eV": 0.14, "atoms around the guest (x y z from it, Å)": "Nb -2.15 -0.89 0.00; Nb 0.00 0.89 -2.15; Nb 2.15 -0.89 0.00; Nb 0.00 0.89 2.15; Nb 0.00 -2.44 -1.68; Nb 0.00 -2.44 1.68; Nb -1.68 2.44 0.00; Nb 1.68 2.44 0.00"}, "path": {"about": "These hops can be repeated without end, with any steps between forms that differ by under 0.35 Å, which are taken to have no barrier and aren't listed. Energies here are r²SCAN's with the quicker settings, which can be 0.1 eV or more off, over form A, which is the lowest. A form with no energy wasn't fully relaxed in DFT, and its shape may be a learned potential's.", "forms": {"A": {"energy, eV": 0.0, "form": "The guest lies 1.66 Å from the nearest site, which is one of Nb.", "guest's nearest atoms' distances, Å": {"Nb": [2.28, 2.28, 2.43, 2.43, 2.43, 2.43]}}}, "hops": [{"from": "A", "to": "A", "in which": "the guest moves 1.66 Å", "top, eV": 1.02}]}, "run_times": ["a perfect crystal, relaxed in r²SCAN in VASP, 3 runs (1 atoms): 56 to 108 s each on 32 vCPUs (AMD EPYC).", "a perfect crystal, relaxed in PBEsol in VASP, 2 runs (1 atoms): 35 to 43 s each on 32 vCPUs (AMD EPYC, Intel Xeon).", "a perfect crystal, relaxed in RPBE in VASP, 2 runs (1 atoms): 41 to 53 s each on 32 vCPUs (AMD EPYC).", "a perfect crystal, relaxed in r²SCAN+rVV10 in VASP, 2 runs (1 atoms): 99 to 102 s each on 32 vCPUs (AMD EPYC).", "a reference gas, relaxed in r²SCAN in VASP, with its vibrations, 3 runs (2 atoms): 197 to 272 s each on 16 vCPUs (AMD EPYC).", "a reference gas, relaxed in PBEsol in VASP, with its vibrations, 3 runs (2 atoms): 118 to 195 s each on 16 vCPUs (AMD EPYC).", "a reference gas, relaxed in RPBE in VASP, with its vibrations, 3 runs (2 atoms): 90 to 118 s each on 16 vCPUs (AMD EPYC).", "a reference gas, relaxed in r²SCAN+rVV10 in VASP, with its vibrations, 3 runs (2 atoms): 550 to 918 s each on 16 vCPUs (AMD EPYC).", "single points in r²SCAN and r²SCAN+rVV10 in VASP, with Bader charges by critic2, and r²SCAN's levels on the fine mesh, 3 runs (108 to 109 atoms): 6,909 to 13,766 s each on 32 vCPUs (AMD EPYC).", "a PBEsol single point in VASP, on the coarse mesh, 3 runs (108 to 109 atoms): 2,135 to 2,354 s each on 16 vCPUs (AMD EPYC, Intel Xeon).", "a RPBE single point in VASP, on the coarse mesh, 3 runs (108 to 109 atoms): 2,302 to 2,726 s each on 16 vCPUs (AMD EPYC, Intel Xeon).", "a search for forms and paths with the learned potential PET-OMat-S 1.0, which only proposes structures (109 atoms): 231 s on 8 vCPUs (Intel Xeon).", "a search for forms and paths with the learned potential PET-MAD-S 1.6, which only proposes structures (109 atoms): 280 s on 8 vCPUs (Intel Xeon).", "the choice of the next runs, with any further paths from the learned potential PET-OMat-S 1.0, 3 runs: 1 to 2 s each on 4 vCPUs (AMD EPYC, Intel Xeon).", "a r²SCAN single point in VASP, to screen a proposed structure, 2 runs (109 atoms): 1,701 to 4,964 s each on 16 vCPUs (AMD EPYC, Intel Xeon).", "a r²SCAN relaxation in VASP, with the guest's force constants (109 atoms): 7,304 s on 32 vCPUs (AMD EPYC).", "a r²SCAN search for a saddle in VASP, with the guest's force constants and a descent to its ends (109 atoms): 8,565 s on 32 vCPUs (AMD EPYC).", "PBEsol single points in VASP, with and without spin, 2 runs (109 atoms): 5,063 to 6,958 s each on 16 vCPUs (AMD EPYC, Intel Xeon)."]}